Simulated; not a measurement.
{"series": "Ordered monolayers: R–COOH → RCOO* + ½ H₂; bare NiAl(110); 2.89 molecules per nm²", "what_changes": "the tail", "about": "These values are gathered from the members' own records, and the series may have further members that aren't given here. A pair of members is compared in the methods that have both. The methods disagree on it if two put it in opposite orders, each by more than any stated margin, and it's otherwise too close to tell if one is within that margin. Signs are counted likewise. A percentage is null where the mean size is within the margin. Agreement between methods doesn't show that they're right.", "quantities": [{"quantity": "the energy of the equation, per molecule, in eV", "methods_and_checks": ["Plane-wave PAW DFT in VASP 6.6.1, at 0 K with no vibrations. rev-vdW-DF2 relaxed the structures, and r²SCAN+rVV10, optB88-vdW and BEEF-vdW are single points on those. These calculations missed our marks against measured monolayers, as their changes of work function are off by 69 to 87%, mostly too negative, and their energies are unchecked. A second, harder search of 55 random layers found a packing over 0.1 eV lower for 3 of them, by up to 0.3 eV (16%). It moved their changes of work function, which depend strongly on the packing, by about 0.14 eV (12%) on average, and by up to 1.6 eV."], "members": [{"member": "R = 1H,1H,2H,2H-perfluorohexyl", "rev-vdW-DF2": -1.92, "r²SCAN+rVV10": -2.02, "optB88-vdW": -2.32, "BEEF-vdW": -1.87}, {"member": "R = pentafluorophenyl", "rev-vdW-DF2": -1.85, "r²SCAN+rVV10": -1.92, "optB88-vdW": -2.12, "BEEF-vdW": -1.69}, {"member": "R = 1H,1H,2H,2H-perfluorodecyl", "rev-vdW-DF2": -2.16, "r²SCAN+rVV10": -2.37, "optB88-vdW": -2.8, "BEEF-vdW": -2.22}, {"member": "R = 12,12,12-trifluorododecyl", "rev-vdW-DF2": -2.46, "r²SCAN+rVV10": -2.47, "optB88-vdW": -3.01, "BEEF-vdW": -2.31}], "agreement": {"margin": 0.1, "all methods": {"on_each_member's_sign": {"agree": 4, "disagree": 0}, "on_each_pair's_order": {"agree": 4, "disagree": 0, "too_close_to_tell": 2}}, "r²SCAN+rVV10 against rev-vdW-DF2": {"on_each_member's_sign": {"agree": 4, "disagree": 0}, "on_each_pair's_order": {"agree": 4, "disagree": 0, "too_close_to_tell": 2}, "mean_difference": -0.0975, "mean_absolute_difference_as_percent_of_the_mean_size": 4.6, "mean_absolute_difference_in_changes_between_members_as_percent_of_their_mean_size": 30.4}, "optB88-vdW against rev-vdW-DF2": {"on_each_member's_sign": {"agree": 4, "disagree": 0}, "on_each_pair's_order": {"agree": 5, "disagree": 0, "too_close_to_tell": 1}, "mean_difference": -0.465, "mean_absolute_difference_as_percent_of_the_mean_size": 22.2, "mean_absolute_difference_in_changes_between_members_as_percent_of_their_mean_size": 60.9}, "BEEF-vdW against rev-vdW-DF2": {"on_each_member's_sign": {"agree": 4, "disagree": 0}, "on_each_pair's_order": {"agree": 4, "disagree": 0, "too_close_to_tell": 2}, "mean_difference": 0.075, "mean_absolute_difference_as_percent_of_the_mean_size": 5.0, "mean_absolute_difference_in_changes_between_members_as_percent_of_their_mean_size": 36.7}}}, {"quantity": "the change of work function, in eV", "methods_and_checks": ["Plane-wave PAW DFT in VASP 6.6.1, at 0 K with no vibrations. rev-vdW-DF2 relaxed the structures, and r²SCAN+rVV10, optB88-vdW and BEEF-vdW are single points on those. These calculations missed our marks against measured monolayers, as their changes of work function are off by 69 to 87%, mostly too negative, and their energies are unchecked. A second, harder search of 55 random layers found a packing over 0.1 eV lower for 3 of them, by up to 0.3 eV (16%). It moved their changes of work function, which depend strongly on the packing, by about 0.14 eV (12%) on average, and by up to 1.6 eV."], "members": [{"member": "R = 1H,1H,2H,2H-perfluorohexyl", "rev-vdW-DF2": 0.09, "r²SCAN+rVV10": -0.02, "optB88-vdW": 0.12, "BEEF-vdW": 0.17}, {"member": "R = pentafluorophenyl", "rev-vdW-DF2": -0.31, "r²SCAN+rVV10": -0.5, "optB88-vdW": -0.26, "BEEF-vdW": -0.21}, {"member": "R = 1H,1H,2H,2H-perfluorodecyl", "rev-vdW-DF2": 0.14, "r²SCAN+rVV10": 0.03, "optB88-vdW": 0.17, "BEEF-vdW": 0.22}, {"member": "R = 12,12,12-trifluorododecyl", "rev-vdW-DF2": -1.08, "r²SCAN+rVV10": -1.19, "optB88-vdW": -1.06, "BEEF-vdW": -1.02}], "agreement": {"margin": 0.3, "all methods": {"on_each_member's_sign": {"agree": 1, "disagree": 0, "too_close_to_tell": 3}, "on_each_pair's_order": {"agree": 5, "disagree": 0, "too_close_to_tell": 1}}, "r²SCAN+rVV10 against rev-vdW-DF2": {"on_each_member's_sign": {"agree": 2, "disagree": 0, "too_close_to_tell": 2}, "on_each_pair's_order": {"agree": 5, "disagree": 0, "too_close_to_tell": 1}, "mean_difference": -0.13, "mean_absolute_difference_as_percent_of_the_mean_size": 32.1, "mean_absolute_difference_in_changes_between_members_as_percent_of_their_mean_size": 5.9}, "optB88-vdW against rev-vdW-DF2": {"on_each_member's_sign": {"agree": 1, "disagree": 0, "too_close_to_tell": 3}, "on_each_pair's_order": {"agree": 5, "disagree": 0, "too_close_to_tell": 1}, "mean_difference": 0.0325, "mean_absolute_difference_as_percent_of_the_mean_size": 8.0, "mean_absolute_difference_in_changes_between_members_as_percent_of_their_mean_size": 2.2}, "BEEF-vdW against rev-vdW-DF2": {"on_each_member's_sign": {"agree": 1, "disagree": 0, "too_close_to_tell": 3}, "on_each_pair's_order": {"agree": 5, "disagree": 0, "too_close_to_tell": 1}, "mean_difference": 0.08, "mean_absolute_difference_as_percent_of_the_mean_size": 19.8, "mean_absolute_difference_in_changes_between_members_as_percent_of_their_mean_size": 3.0}}}]}